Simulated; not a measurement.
{"material": "amorphous Si₅₅Ta₃₉Y₆ oxide", "family": "silicate, aluminate and oxynitride glasses", "design": {"Al": 0, "Mg": 0, "Sr": 0, "La": 0, "Y": 6, "Sc": 0, "Ta": 39, "Ti": 0, "nitrogen": 0}, "nominal_atomic_percent": {"Si": 17.38, "Ta": 12.32, "Y": 1.9, "O": 68.4}, "method": "One small cell of this glass, which a learned potential quenched from the melt. r²SCAN in the DFT code relaxed the atoms without spin, in a cell whose volume the potential had set, and HSE06 was run on the result. A gap lies between a cell's highest filled and lowest empty levels at Γ, so tail and defect states count. The formation energy is from the elements' crystals and O₂ and N₂ molecules, with no correction. The quench is many orders of magnitude faster than any real melt's, and the glass has no hydrogen or pores, so a deposited film may be denser or lighter. This composition may crystallise or unmix when it is really melted.", "check_against_measurements": "None of these values has been checked against measurements.", "atoms_in_the_cell": {"O": 56, "Si": 14, "Ta": 10, "Y": 2}, "shows_crystalline_order": false, "formation_energy_ev_per_atom": -2.987, "r2scan_gap_ev": 4.162, "hse06_gap_ev": 5.32, "relaxation": {"converged": true, "steps": 10, "energy_change_ev": -0.27, "largest_force_left_ev_per_angstrom": 0.052}, "structure_from_the_learned_potential": {"cubic_cell_side_angstrom": 10.845, "positions_angstrom": {"O": [[1.226, 0.686, 6.57], [8.435, 9.803, 3.326], [7.495, 5.722, 0.975], [5.897, 8.453, 7.156], [0.598, 8.386, 8.279], [8.491, 4.286, 9.247], [0.159, 4.31, 10.087], [5.918, 9.081, 9.537], [10.107, 6.1, 1.321], [5.181, 8.585, 1.348], [5.732, 3.087, 6.167], [4.332, 0.204, 6.589], [8.597, 6.396, 3.389], [6.47, 0.48, 7.963], [5.63, 3.013, 9.108], [9.268, 3.375, 4.83], [10.465, 2.555, 8.312], [4.781, 5.437, 5.037], [1.637, 7.22, 10.423], [10.36, 0.984, 4.608], [4.177, 0.264, 0.114], [10.783, 5.316, 4.811], [10.831, 9.018, 2.425], [7.087, 4.554, 4.381], [9.382, 10.731, 1.063], [3.301, 8.397, 8.763], [6.147, 9.972, 4.59], [8.146, 5.07, 6.784], [4.59, 4.896, 1.612], [6.347, 0.191, 2.21], [9.236, 7.215, 5.985], [9.261, 2.316, 10.701], [8.341, 9.393, 8.276], [10.223, 9.739, 6.225], [0.598, 1.51, 0.977], [8.58, 8.16, 1.349], [1.677, 9.876, 10.263], [3.374, 2.442, 7.588], [9.281, 6.742, 8.606], [1.377, 9.918, 4.445], [1.901, 1.61, 9.491], [1.275, 3.629, 6.444], [3.08, 2.293, 1.38], [6.68, 6.124, 8.79], [2.08, 3.957, 3.889], [4.783, 3.198, 3.732], [2.197, 10.516, 2.012], [3.9, 7.982, 5.38], [7.231, 10.819, 10.426], [4.622, 6.455, 10.263], [2.371, 7.995, 2.701], [9.361, 2.158, 2.468], [2.043, 5.097, 1.43], [4.205, 6.287, 7.411], [7.718, 1.264, 4.29], [2.277, 5.924, 5.635]], "Si": [[5.647, 4.057, 4.834], [9.853, 1.446, 1.099], [9.782, 3.319, 9.548], [9.189, 1.977, 4.081], [1.794, 8.544, 9.371], [1.351, 4.661, 5.185], [3.783, 6.395, 5.852], [9.336, 9.422, 2.028], [7.064, 10.16, 8.933], [8.166, 5.61, 8.29], [8.569, 6.567, 1.784], [1.525, 9.336, 2.905], [7.167, 10.764, 3.588], [0.365, 10.723, 5.422]], "Ta": [[4.967, 9.465, 5.932], [0.734, 5.709, 0.328], [5.213, 2.012, 7.617], [3.395, 3.699, 2.493], [8.842, 5.305, 4.979], [2.223, 0.688, 0.351], [5.695, 10.194, 0.616], [5.018, 7.424, 8.704], [9.689, 8.301, 7.396], [1.459, 2.156, 7.683]], "Y": [[3.724, 6.986, 1.408], [6.076, 4.75, 10.589]]}}, "structure_relaxed_by_dft": {"cubic_cell_side_angstrom": 10.845, "positions_angstrom": {"O": [[1.212, 0.656, 6.602], [8.491, 9.837, 3.348], [7.454, 5.736, 1.025], [5.874, 8.517, 7.138], [0.609, 8.38, 8.278], [8.495, 4.303, 9.322], [0.168, 4.313, 10.118], [5.915, 9.063, 9.523], [10.08, 6.103, 1.3], [5.162, 8.598, 1.257], [5.673, 3.107, 6.159], [4.292, 0.147, 6.617], [8.635, 6.373, 3.405], [6.458, 0.494, 7.926], [5.62, 3.003, 9.067], [9.227, 3.422, 4.706], [10.479, 2.588, 8.323], [4.6, 5.396, 4.927], [1.627, 7.226, 10.455], [10.354, 1.008, 4.626], [4.235, 0.312, 0.069], [10.758, 5.351, 4.969], [0.001, 8.993, 2.437], [7.01, 4.687, 4.495], [9.398, 10.688, 1.04], [3.313, 8.312, 8.792], [6.162, 9.979, 4.551], [8.251, 5.019, 6.851], [4.568, 4.893, 1.612], [6.401, 0.168, 2.174], [9.102, 7.248, 6.018], [9.254, 2.292, 10.699], [8.323, 9.397, 8.231], [10.268, 9.691, 6.181], [0.603, 1.445, 0.935], [8.554, 8.161, 1.385], [1.751, 9.872, 10.234], [3.364, 2.421, 7.592], [9.321, 6.758, 8.625], [1.413, 9.973, 4.414], [1.911, 1.569, 9.478], [1.29, 3.574, 6.418], [3.071, 2.305, 1.43], [6.725, 6.134, 8.82], [2.095, 4.068, 3.923], [4.807, 3.177, 3.688], [2.214, 10.449, 1.953], [3.863, 7.991, 5.369], [7.235, 10.829, 10.356], [4.622, 6.401, 10.247], [2.386, 7.965, 2.741], [9.375, 2.102, 2.441], [2.035, 5.11, 1.446], [4.355, 6.299, 7.346], [7.706, 1.284, 4.274], [2.226, 5.963, 5.811]], "Si": [[5.586, 4.076, 4.829], [9.858, 1.397, 1.075], [9.787, 3.318, 9.575], [9.18, 1.978, 4.051], [1.792, 8.52, 9.364], [1.356, 4.705, 5.25], [3.755, 6.423, 5.844], [9.353, 9.415, 2.042], [7.043, 10.163, 8.879], [8.215, 5.619, 8.339], [8.551, 6.573, 1.81], [1.537, 9.313, 2.904], [7.191, 10.766, 3.575], [0.369, 10.727, 5.405]], "Ta": [[4.963, 9.474, 5.887], [0.724, 5.718, 0.347], [5.187, 2.003, 7.602], [3.389, 3.722, 2.524], [8.824, 5.313, 5.022], [2.253, 0.677, 0.344], [5.726, 10.208, 0.578], [5.036, 7.413, 8.717], [9.674, 8.31, 7.392], [1.454, 2.138, 7.685]], "Y": [[3.737, 7.004, 1.41], [6.094, 4.74, 10.58]]}}, "run_times": ["a learned potential's quench at 7 K/ps in LAMMPS, 4 melts to a run, 4 runs (399 to 402 atoms): 2,657 to 4,252 s each on 4 vCPUs (AMD EPYC, Intel Xeon).", "a learned potential's quench of 6 small cells in LAMMPS (82 atoms): 217 s on 4 vCPUs (AMD EPYC).", "r²SCAN relaxation, 6 runs (76 to 83 atoms): 39 to 100 s each on 16 vCPUs (AMD EPYC, Intel Xeon).", "r²SCAN single point, 6 runs (76 to 83 atoms): 6 to 15 s each on 16 vCPUs (AMD EPYC, Intel Xeon).", "HSE06 single point, 6 runs (76 to 83 atoms): 12 to 42 s each on 16 vCPUs (AMD EPYC)."]}